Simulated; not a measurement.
{"material": "R-3 ZnTiO₃(10-14) on Pnma YCrO₃(100)", "family": "junctions of semiconductors and insulators", "design": {"substrate": "YCrO3", "film": "ZnTiO3", "fit": 1}, "method": "One abrupt interface between two stoichiometric slabs in vacuum, at 0 K, with the film strained to the substrate. Indices are on the axes of each space group's standard setting. Each crystal was relaxed beforehand in r²SCAN+rVV10 in VASP. The learned potential PET-MAD ranked its faces and endings, and with D3 chose the arrangement, and but for magnetic metals and some other magnets set the film's thinning and inner displacements and each slab's far face, which DFT holds as they are. r²SCAN+rVV10 in our DFT code (PAW, 480 eV, dipole correction) relaxed up to 6 Å on each side of the interface, and the same atoms of each slab alone, for up to three pairs of endings. The values are those of the pair with the highest work of separation less the cost of its two cuts, which is the potential's less what the bare slabs gain in DFT. Band edges are those of the unstrained bulk crystals in HSE06, plus any spin–orbit shift from r²SCAN in VASP, lined up by the atoms' potentials in each slab's middle, and followed to the interface along any field there.", "check_against_measurements": {"summary": "The valence offsets were compared with published measurements on 103 pairs, whatever face was measured, and the conduction offsets on 40, many of them derived from measured gaps. They were 0.91 and 0.93 eV off (root mean square). Half of the valence offsets were within 0.38 eV, but 19 missed by over 1 eV, and the worst by 3.9 eV. Sorted afterwards, those with a face that is said to be made neutral by a partly filled plane, or with a warning of a field, did no better than predicting no change, and those with a gap of over 6 eV were about 1.2 eV off. The work and the dipole are unchecked. About a fifth of the library was added after this comparison: most of its magnets, ordered alloys and semimetals, every crystal of over 24 atoms, and those with Pr, Nd or a noble gas.", "properties": {"valence offset": {"bar": "missed, with a mean error in a change of 0.92 eV, against a bar of 0.35 and 1.76 for predicting no change", "least_change_taken_as_resolved": "0.95 eV"}, "conduction offset": {"bar": "missed, with a mean error in a change of 0.70 eV, against a bar of 0.35 and 1.42 for predicting no change", "least_change_taken_as_resolved": "0.95 eV"}}}, "known_limit": "Our DFT code often warns that a k-mesh, which is shifted off Γ, lacks the crystal's symmetry. For 107 bulk crystals with that warning, the HSE06 gaps were within 0.1 eV of VASP's. Its effect on the slabs is untested.", "warnings": ["HSE06 can miss a magnet's gap by over 1 eV. It makes those of iron(III)'s and chromium(III)'s oxides too wide, and those of manganese(II)'s compounds too narrow.", "Nothing tests how far the two crystals would react in time, or whether this interface could be grown. Other faces, endings or oxygen contents can give very different values."], "caution": "Some of these results are doubtful; see the notes after them.", "substrate": {"formula": "YCrO3", "space_group": "Pnma", "lattice_lengths_A": [5.527, 7.524, 5.227], "face": "(100)", "cells_in_the_ending": 1, "outer_planes_before_relaxing": "O₂, YO at 0.8 Å, Cr₂O at 1.2 Å, Y at 1.5 Å", "on_the_relaxed_bare_face": "each element's outermost atom lies at a depth of 0.0 Å for O, 0.7 Å for Y and 0.9 Å for Cr", "space_group_note": "The group is that without the spins. The cell was relaxed in a magnetic order of lower symmetry.", "hse06_gap_eV": 4.43, "r2scan_rvv10_gap_without_spin_orbit_coupling_eV": 2.53, "spin_orbit_coupling_included": false, "bare_ionisation_energy_eV": 6.52, "bare_electron_affinity_eV": 2.09}, "film": {"formula": "ZnTiO3", "space_group": "R-3", "lattice_lengths_A": [5.069, 5.069, 13.822], "face": "(10-14)", "cells_in_the_ending": 1, "outer_planes_before_relaxing": "O, O₂ at 0.7 Å, ZnTi at 1.1 Å, ZnTi at 1.5 Å (the cut goes through a plane of O₂, and leaves it partly filled, with O)", "on_the_relaxed_bare_face": "each element's outermost atom lies at a depth of 0.0 Å for O, 0.9 Å for Ti and 1.2 Å for Zn", "note": "The lattice lengths are the unstrained crystal's, and the bare levels the strained film's.", "hse06_gap_eV": 4.76, "r2scan_rvv10_gap_without_spin_orbit_coupling_eV": 3.45, "spin_orbit_coupling_included": true, "bare_ionisation_energy_eV": 8.36, "bare_electron_affinity_eV": 3.6}, "fit": "1 cell of ZnTiO₃(10-14) on 1 of YCrO₃(100), with [1-210] along [001], in 39.3 Å² and 140 atoms; the film is strained by +3.1% and +1.0% in the plane and −1.8% along its normal", "values": {"valence_offset_eV": -1.25, "conduction_offset_eV": -0.92, "work_of_separation_J_per_m2": 2.2, "shortest_distance_across_A": 1.93, "interface_dipole_eV": 0.58, "alignment": "staggered (type II), with the lower conduction edge in ZnTiO₃ and the higher valence edge in YCrO₃"}, "standard_errors": {}, "definitions": {"valence_offset_eV": "The film's valence edge less the substrate's.", "conduction_offset_eV": "The film's conduction edge less the substrate's.", "work_of_separation_J_per_m2": "The energy to part the interface into two relaxed slabs, with the film still strained.", "shortest_distance_across_A": "The shortest distance between an atom of the substrate and one of the film.", "interface_dipole_eV": "How far joining raises the film's levels against the substrate's, from where a common vacuum level puts them."}, "search": ["the learned potential PET-MAD, with D3's dispersion, relaxed 32 placings, and has a work of separation of 2.14 J/m² for this one", "YCrO₃ ends, before relaxing and in one cell of its face, in O₂, YO at 0.8 Å, Cr₂O at 1.2 Å, Y at 1.5 Å", "ZnTiO₃ ends, before relaxing and in one cell of its face, in O, O₂ at 0.7 Å, ZnTi at 1.1 Å, ZnTi at 1.5 Å (the cut goes through a plane of O₂, and leaves it partly filled, with O)", "the potential has no spin, and was given Ga in place of Cr"], "other_endings": [], "bonding": "shortest distance across 1.93 Å (Ti–O, the film's atom first); contacts within 1.17 times their covalent radii and 0.7 Å of both atoms' shortest: Ti–O 2.5 per nm² at 1.93 Å, Zn–O 2.5 per nm² at 1.98 Å, O–Cr 2.5 per nm² at 2.10 Å, O–Y 7.6 per nm² at 2.34–2.87 Å", "magnetism": ["bulk YCrO₃ is antiferromagnetic, with 2.8 µB on Cr, which came lowest from 4 collinear starts in VASP's r²SCAN before it was relaxed, by 7 meV for each magnetic atom; longer and non-collinear orders weren't tried, and the real crystal's may differ", "in our DFT code's spheres, which differ from VASP's, its magnetic atoms nearest the interface have 2.2 to 2.3 µB on Cr, against 2.2 µB on Cr at the bare face; inside the slab they have 2.3 µB on Cr", "YCrO₃'s cells are counted as magnetic ones, and its slab's moments needn't cancel", "YCrO₃'s edges leave out spin–orbit coupling", "with spins started as in the bulk, the joined cell has 0.0 µB, and its parts 0.0"], "moments_of_the_structures_atoms_bohr_magnetons": [-0.04, 0.04, -0.0, 0.0, 2.22, -2.22, -0.0, -0.0, -0.01, 0.01, -0.0, 0.0, 0.0, -0.0, -2.31, 2.31, 0.0, -0.0, 0.0, -0.0, -0.01, 0.01, 0.0, -0.0, 2.33, -2.33, 0.0, -0.0, -0.0, 0.0, 0.0, -0.0, -0.0, 0.0, -2.33, 2.33, 0.0, 0.0, 0.0, -0.0, -0.0, 0.0, -0.0, 0.0, 2.33, -2.33, -0.0, 0.0, -0.0, 0.0, 0.0, 0.0, -0.0, 0.0, -2.32, 2.32, 0.0, -0.0, -0.01, -0.01, 0.0, 0.0, -0.0, -0.01, 2.32, -2.23, -0.01, -0.0, -0.03, 0.01, 0.0, 0.0, 0.0, 0.0, 0.0, 0.0, 0.0, 0.0, 0.0, 0.0, 0.0, 0.0, 0.0, -0.0, 0.0, 0.0, -0.0, -0.0, -0.0, -0.0, 0.0, -0.0, 0.0, 0.0, 0.0, 0.0, 0.0, 0.0, -0.0, 0.0, 0.0, 0.0, -0.0, -0.0, -0.0, -0.0, 0.0, -0.0, 0.0, 0.0, -0.0, 0.0, 0.0, 0.0, 0.0, 0.0, 0.0, 0.0, 0.0, 0.0, 0.0, -0.0, 0.0, -0.0, 0.0, 0.0, 0.0, -0.0, 0.0, -0.0, 0.0, 0.0, -0.0, 0.01, 0.0, -0.0, 0.01, -0.0, 0.0, -0.0], "structure": {"cell_A": [[5.227, 0.0, 0.0], [0.0, 7.524, 0.0], [0.0, 0.0, 51.2]], "symbols": "O O Y O Cr Cr O Y O O O O Y O Cr Cr O Y O O O O Y O Cr Cr O Y O O O O Y O Cr Cr O Y O O O O Y O Cr Cr O Y O O O O Y O Cr Cr O Y O O O O Y O Cr Cr O Y O O O O O Ti Zn Zn Ti O O O O O O Ti Zn Zn Ti O O O O O O Ti Zn Zn Ti O O O O O O Ti Zn Zn Ti O O O O O O Ti Zn Zn Ti O O O O O O Ti Zn Zn Ti O O O O O O Ti Zn Zn Ti O O O", "substrate_atoms": 70, "positions_from_the_learned_potential_A": [[3.49, 3.61, 6.82], [3.49, 0.15, 6.82], [2.73, 5.64, 7.42], [0.54, 1.88, 7.43], [5.1, 0.13, 7.79], [5.1, 3.64, 7.79], [4.91, 5.64, 7.76], [2.65, 1.88, 7.94], [1.55, 4.16, 8.77], [1.55, 7.13, 8.77], [4.23, 3.37, 9.47], [4.23, 0.38, 9.48], [0.14, 5.64, 10.07], [2.04, 1.88, 10.24], [2.59, 0.02, 10.46], [2.59, 3.74, 10.46], [3.14, 5.64, 10.59], [5.13, 1.88, 10.88], [1.02, 4.18, 11.59], [1.02, 7.11, 11.59], [3.62, 3.35, 12.15], [3.62, 0.41, 12.15], [2.52, 5.64, 12.87], [0.56, 1.88, 13.05], [0.0, 0.0, 13.25], [0.0, 3.76, 13.25], [4.67, 5.64, 13.44], [2.71, 1.88, 13.63], [1.61, 4.17, 14.34], [1.61, 7.12, 14.34], [4.22, 3.35, 14.92], [4.22, 0.41, 14.92], [0.1, 5.64, 15.64], [2.06, 1.88, 15.82], [2.61, 0.0, 16.01], [2.61, 3.76, 16.01], [3.17, 5.64, 16.21], [5.13, 1.88, 16.39], [1.01, 4.17, 17.11], [1.01, 7.12, 17.11], [3.62, 3.35, 17.68], [3.62, 0.41, 17.68], [2.52, 5.64, 18.4], [0.56, 1.88, 18.58], [0.0, 0.0, 18.78], [0.0, 3.76, 18.78], [4.67, 5.64, 18.97], [2.71, 1.88, 19.15], [1.61, 4.17, 19.87], [1.61, 7.12, 19.87], [4.21, 3.34, 20.44], [4.2, 0.4, 20.43], [0.11, 5.67, 21.16], [2.09, 1.89, 21.39], [2.61, 7.51, 21.57], [2.64, 3.78, 21.54], [3.18, 5.64, 21.77], [5.12, 1.84, 21.92], [1.04, 4.19, 22.57], [0.98, 7.15, 22.6], [3.66, 3.38, 23.28], [3.64, 0.38, 23.22], [2.59, 5.62, 24.04], [0.43, 1.91, 24.1], [5.2, 7.48, 24.37], [0.12, 3.85, 24.18], [4.73, 5.61, 24.59], [2.56, 1.86, 24.63], [1.7, 3.96, 25.26], [1.68, 7.29, 25.21], [3.28, 6.31, 44.38], [4.15, 1.45, 43.69], [0.46, 5.22, 43.71], [4.64, 7.21, 43.44], [4.74, 3.54, 43.21], [2.36, 1.73, 42.89], [2.11, 5.72, 43.12], [1.29, 0.05, 42.92], [2.88, 3.92, 42.75], [3.79, 6.68, 41.91], [0.69, 2.76, 41.81], [1.53, 5.46, 41.08], [3.15, 1.83, 40.98], [2.27, 3.77, 40.79], [2.25, 7.52, 40.67], [4.89, 5.91, 40.42], [4.89, 2.22, 40.32], [4.0, 4.12, 40.09], [0.4, 0.52, 40.04], [1.25, 3.16, 39.31], [3.31, 6.86, 39.13], [4.18, 1.96, 38.41], [0.56, 5.91, 38.39], [4.91, 0.26, 38.1], [4.9, 4.12, 38.02], [2.3, 2.43, 37.74], [2.29, 6.28, 37.67], [1.41, 0.63, 37.37], [3.01, 4.58, 37.36], [3.88, 7.2, 36.64], [0.7, 3.38, 36.46], [1.57, 6.0, 35.74], [3.18, 2.43, 35.73], [2.3, 4.3, 35.43], [2.28, 0.63, 35.36], [4.92, 6.46, 35.07], [4.9, 2.79, 35.0], [4.02, 4.67, 34.71], [0.4, 1.09, 34.7], [1.27, 3.71, 33.97], [3.31, 7.42, 33.8], [4.18, 2.52, 33.08], [0.56, 6.46, 33.06], [4.91, 0.82, 32.77], [4.9, 4.67, 32.69], [2.3, 2.98, 32.41], [2.29, 6.83, 32.33], [1.41, 1.19, 32.04], [3.01, 5.13, 32.03], [3.88, 0.23, 31.32], [0.7, 3.94, 31.13], [1.58, 6.58, 30.4], [3.18, 2.99, 30.35], [2.3, 4.88, 30.12], [2.31, 1.19, 29.99], [4.91, 7.08, 29.75], [4.91, 3.38, 29.68], [4.02, 5.25, 29.45], [0.42, 1.69, 29.38], [1.23, 4.34, 28.64], [3.41, 0.49, 28.48], [4.27, 3.15, 27.59], [0.64, 7.0, 27.76], [5.03, 1.41, 27.44], [4.89, 5.3, 27.48], [2.33, 3.7, 27.13], [2.36, 7.3, 27.04], [1.53, 1.79, 26.87], [3.08, 5.66, 26.86], [4.08, 0.71, 25.97]], "relaxed_positions_A": [[3.49, 3.61, 6.82], [3.49, 0.15, 6.82], [2.73, 5.64, 7.42], [0.54, 1.88, 7.43], [5.1, 0.13, 7.79], [5.1, 3.64, 7.79], [4.91, 5.64, 7.76], [2.65, 1.88, 7.94], [1.55, 4.16, 8.77], [1.55, 7.13, 8.77], [4.23, 3.37, 9.47], [4.23, 0.38, 9.48], [0.14, 5.64, 10.07], [2.04, 1.88, 10.24], [2.59, 0.02, 10.46], [2.59, 3.74, 10.46], [3.14, 5.64, 10.59], [5.13, 1.88, 10.88], [1.02, 4.18, 11.59], [1.02, 7.11, 11.59], [3.62, 3.35, 12.15], [3.62, 0.41, 12.15], [2.52, 5.64, 12.87], [0.56, 1.88, 13.05], [0.0, 0.0, 13.25], [0.0, 3.76, 13.25], [4.67, 5.64, 13.44], [2.71, 1.88, 13.63], [1.61, 4.17, 14.34], [1.61, 7.12, 14.34], [4.22, 3.35, 14.92], [4.22, 0.41, 14.92], [0.1, 5.64, 15.64], [2.06, 1.88, 15.82], [2.61, 0.0, 16.01], [2.61, 3.76, 16.01], [3.17, 5.64, 16.21], [5.13, 1.88, 16.39], [1.01, 4.17, 17.11], [1.01, 7.12, 17.11], [3.62, 3.35, 17.68], [3.62, 0.41, 17.68], [2.52, 5.64, 18.4], [0.56, 1.88, 18.58], [0.0, 0.0, 18.78], [0.0, 3.76, 18.78], [4.67, 5.64, 18.97], [2.71, 1.88, 19.15], [1.61, 4.17, 19.87], [1.61, 7.12, 19.87], [4.21, 3.36, 20.43], [4.2, 0.39, 20.43], [0.08, 5.66, 21.16], [2.07, 1.88, 21.37], [2.6, 7.51, 21.55], [2.63, 3.77, 21.54], [3.16, 5.64, 21.77], [5.11, 1.85, 21.89], [1.0, 4.16, 22.59], [0.97, 7.14, 22.62], [3.65, 3.38, 23.21], [3.62, 0.38, 23.19], [2.61, 5.63, 24.02], [0.45, 1.9, 24.06], [5.21, 7.52, 24.31], [0.11, 3.83, 24.2], [4.78, 5.62, 24.55], [2.56, 1.86, 24.58], [1.76, 3.96, 25.23], [1.71, 7.3, 25.2], [3.29, 6.32, 44.37], [4.16, 1.46, 43.67], [0.47, 5.23, 43.7], [4.65, 7.22, 43.42], [4.76, 3.55, 43.2], [2.37, 1.74, 42.88], [2.12, 5.73, 43.11], [1.3, 0.06, 42.9], [2.89, 3.93, 42.73], [3.8, 6.69, 41.89], [0.7, 2.77, 41.79], [1.54, 5.47, 41.06], [3.16, 1.84, 40.96], [2.28, 3.78, 40.78], [2.27, 7.53, 40.65], [4.9, 5.92, 40.4], [4.9, 2.23, 40.31], [4.01, 4.13, 40.08], [0.41, 0.53, 40.02], [1.26, 3.17, 39.3], [3.32, 6.88, 39.11], [4.19, 1.97, 38.39], [0.58, 5.92, 38.38], [4.93, 0.27, 38.08], [4.91, 4.13, 38.01], [2.31, 2.44, 37.72], [2.3, 6.29, 37.65], [1.42, 0.64, 37.36], [3.03, 4.59, 37.35], [3.9, 7.21, 36.62], [0.71, 3.39, 36.45], [1.58, 6.01, 35.73], [3.19, 2.44, 35.71], [2.31, 4.31, 35.42], [2.3, 0.64, 35.34], [4.93, 6.48, 35.06], [4.91, 2.8, 34.98], [4.03, 4.68, 34.69], [0.41, 1.1, 34.68], [1.28, 3.72, 33.96], [3.32, 7.43, 33.78], [4.19, 2.53, 33.06], [0.58, 6.48, 33.04], [4.93, 0.83, 32.75], [4.91, 4.68, 32.68], [2.31, 2.99, 32.39], [2.3, 6.84, 32.32], [1.42, 1.2, 32.03], [3.03, 5.14, 32.01], [3.9, 0.24, 31.3], [0.71, 3.95, 31.12], [1.59, 6.59, 30.4], [3.19, 3.01, 30.33], [2.32, 4.89, 30.1], [2.33, 1.2, 29.97], [4.93, 7.09, 29.73], [4.93, 3.39, 29.66], [4.04, 5.25, 29.43], [0.43, 1.7, 29.36], [1.25, 4.35, 28.63], [3.43, 0.51, 28.46], [4.3, 3.17, 27.56], [0.65, 7.02, 27.75], [5.06, 1.41, 27.41], [4.91, 5.31, 27.45], [2.35, 3.71, 27.11], [2.38, 7.31, 27.01], [1.55, 1.8, 26.84], [3.1, 5.67, 26.84], [4.1, 0.73, 25.93]], "largest_force_eV_per_A": 0.082}, "notes_on_the_results": {"warnings": ["ZnTiO₃'s bare levels, and so the dipole, are those of its partly filled plane, and may be far from a real surface's. So may the line-up, where the crystals hardly bond."]}, "run_times": ["structure search with the learned potential PET-MAD and D3 (140 atoms): 293 s on 16 vCPUs (AMD EPYC).", "r²SCAN+rVV10 potentials and edges of a bulk crystal in our DFT code, 2 runs (10 to 20 atoms): 10 to 12 s each on 16 vCPUs (AMD EPYC).", "HSE06 band edges of a bulk crystal in our DFT code, 2 runs (10 to 20 atoms): 10 to 19 s each on 16 vCPUs (AMD EPYC).", "r²SCAN+rVV10 relaxation of a slab in our DFT code, 3 runs (70 to 140 atoms): 82 to 957 s each on 16 vCPUs (AMD EPYC).", "r²SCAN+rVV10 single point of a slab in our DFT code, 3 runs (70 to 140 atoms): 26 to 280 s each on 16 vCPUs (AMD EPYC)."]}